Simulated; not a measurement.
{"property": "how strain changes a point defect's energies", "host": "polar Hf0.5Zr0.5O2 with its cations ordered", "formula": "HfZrO4", "defect": "F on a site of O paired with Sc on a site of Hf", "symbol": "F_O–Sc_Hf", "method": "Plane-wave PAW DFT, in a supercell of 144 sites with one k-point away from Γ, Gaussian smearing of 0.01 eV and no symmetry, at 0 K and without vibrations, dispersion or spin–orbit coupling. Each charge starts from its own lowest site, structure and spin, which a search of many sites, rebonded shapes and random moves had found in r²SCAN and HSE06, without strain and with an older build. HSE06 relaxed the atoms to 0.005 eV/Å without strain, and to 0.01 at each strain of the series. DD-r²SCAN, r²SCAN and HSEsol each moved the atoms again, without strain. Each method has its own lattice and elastic constants, and its cutoff's middle is 510 eV in HSE06, 570 eV in DD-r²SCAN, 570 eV in r²SCAN and 570 eV in HSEsol. DD-r²SCAN is a dielectric-dependent global hybrid on r²SCAN, whose 20.5% of exact exchange is the inverse of r²SCAN's optical permittivity. Each relaxed cell was searched for lower electronic states, with an open shell's net spin held. A strained one starts from the unstrained structure and magnetic order, so another form may come lower under strain. Dipoles come from the stress less the perfect supercell's, averaged over the defect's own symmetry. Charged formation energies have Kumagai and Oba's correction, with r²SCAN's static permittivity and its slope in the strain. Their dipoles take the band edge's own slope, in place of the program's estimated offset.", "known_error": "Against measurements, and as a share of their mean size, HSE06 missed the volumes of 12 dopants in Si, Ge, GaAs and diamond by 20% on average, the pressure shifts of 16 levels in Si, Ge, GaAs and InP by 19%, and the traceless dipoles of 6 defects in Si and diamond by 26%, with every clear sign right. Most of those levels' shifts are largely the band's own. No other host was checked, and so no oxide or nitride.", "definitions": "Strain and stress are positive in tension. The conventional cell's a lies along x and its b in the plane of x and y, and tensors are listed as xx, yy, zz, yz, xz and xy. The elastic dipole is minus the formation energy's slope in the strain, with the atoms' chemical potentials fixed. The relaxation volume is that energy's slope in the pressure, where 1 Å³ is 6.24 meV/GPa. It's the crystal's change of volume at a fixed number of sites. An atom's listed neighbours are only its nearest, and may leave out bonds that are over about a tenth longer. A charged defect's values depend on where its electrons go, and have the Fermi level tied to the valence band's top unless they name the conduction band. Where a strain splits either edge, dipoles and slopes take its mean, while the series takes the highest valence state and the lowest conduction one. Under biaxial strain the crystal is a film on the named plane with a free face, and under uniaxial stress a bar along the named direction with free sides, both by linear elasticity. The values hold only for the printed form and its copies under the host's symmetry. Any form on an unlike site or along an unlike bond wasn't strained, though it can lie close in energy and have slopes of the other sign.", "notes": ["By the search it can also take the charge +1, at which it wasn't strained.", "All the methods share a supercell and k-point that needn't have the host's symmetry. Where an unpaired electron has nearly equal orbitals to choose from, that can pick one or turn the dipole.", "r²SCAN has no value for the charge -1, since a carrier spread over the supercell.", "At a biaxial strain of -2% in HSE06, the charge -2 may have changed its form, as an atom moved 0.31 Å."], "host_crystal": {"space_group": "Pc", "a_b_c_Å": {"HSE06": [5.256, 5.046, 5.072], "DD-r²SCAN": [5.242, 5.034, 5.059], "r²SCAN": [5.265, 5.051, 5.078], "HSEsol": [5.214, 5.014, 5.035]}, "β_in_HSE06_degrees": 90.2, "volume_per_atom_Å3": {"HSE06": 11.21, "DD-r²SCAN": 11.13, "r²SCAN": 11.25, "HSEsol": 10.97}, "bulk_modulus_GPa": {"HSE06": 215, "DD-r²SCAN": 227, "r²SCAN": 214, "HSEsol": 233}, "elastic_constants_in_HSE06_GPa": {"C11": 370, "C12": 141, "C13": 105, "C22": 415, "C23": 132, "C25": 3, "C33": 406, "C35": 3, "C44": 95, "C46": -2, "C55": 88, "C66": 130}, "band_gap_eV": {"HSE06": 5.63, "DD-r²SCAN": 6.36, "r²SCAN": 4.47, "HSEsol": 5.61}, "gap_under_pressure_meV_per_GPa": {"HSE06": 10.9, "DD-r²SCAN": 13.5, "r²SCAN": 13.0, "HSEsol": 14.1}, "dipole_to_add_per_unit_charge_for_the_conduction_band_in_HSE06_eV": [-0.3, 3.6, 4.3, 0.0, 0.6, 0.0]}, "states": [{"charge": 0, "net_spin_μB": 0, "structure_in_HSE06": {"point_group_within_0.1_Å": "1", "in_words": "One F has 1 Sc at 2.15 Å, 1 Hf at 2.26 Å, 1 Zr at 2.28 Å and 1 O at 2.49 Å, and lies on a site of O, which in the perfect crystal has 3 neighbours at a mean 2.11 Å. One Sc has 5 O at 2.10 to 2.15 Å, 1 F at 2.15 Å and 1 O at 2.31 Å, and lies 0.15 Å from a site of Hf, which in the perfect crystal has 7 neighbours at a mean 2.15 Å.", "nearest_atoms_Å": ["Sc 0.47 -0.88 0.38", "F -0.47 0.88 -0.40", "O -0.99 -1.79 1.59", "O 1.49 -2.19 -0.96", "O 1.65 -2.16 1.60", "O 0.93 0.23 2.15", "O 2.11 0.25 -0.43", "Hf -2.31 1.96 0.35", "Zr 0.10 1.97 -2.31", "O -1.18 -1.77 -0.97", "O -1.20 3.19 -0.96"]}, "Bader_charges_and_volumes_in_HSE06": "F -0.83 e and 11.5 Å³; Sc +2.19 e and 8.2 Å³; the perfect host's Hf +2.78 e and 9.7 Å³; the perfect host's O -1.38 e and 11.9 Å³; the perfect host's Zr +2.74 e and 9.8 Å³", "elastic_dipole_eV": {"HSE06": [0.0, 0.2, 1.5, -1.3, -0.3, -1.5], "DD-r²SCAN": [-0.1, 0.0, 1.4, -1.4, -0.4, -1.6], "r²SCAN": [0.0, 0.1, 1.4, -1.4, -0.4, -1.5], "HSEsol": [-0.3, -0.1, 1.3, -1.4, -0.4, -1.6]}, "relaxation_volume_Å3": {"HSE06": 0.4, "DD-r²SCAN": 0.3, "r²SCAN": 0.4, "HSEsol": 0.2}, "slopes_of_the_formation_energy": {"meV_per_%_of_biaxial_strain": {"(0 0 1)": {"HSE06": 7, "DD-r²SCAN": 9, "r²SCAN": 8, "HSEsol": 12}}, "meV_per_%_of_strain_under_uniaxial_stress": {"[1 0 0]": {"HSE06": 2, "DD-r²SCAN": 4, "r²SCAN": 3, "HSEsol": 5}}}}, {"charge": -1, "net_spin_μB": 1, "structure_in_HSE06": {"point_group_within_0.04_Å": "1", "in_words": "One F has 1 Sc at 2.13 Å, 1 Hf at 2.24 Å, 1 Zr at 2.33 Å and 1 O at 2.52 Å, and lies on a site of O, which in the perfect crystal has 3 neighbours at a mean 2.11 Å. One Sc has 5 O at 2.10 to 2.14 Å, 1 F at 2.13 Å and 1 O at 2.33 Å, and lies 0.15 Å from a site of Hf, which in the perfect crystal has 7 neighbours at a mean 2.15 Å. The largest moments, in μB, are 0.48 on Zr.", "nearest_atoms_Å": ["Sc 0.49 -0.87 0.37", "F -0.49 0.86 -0.39", "O -0.98 -1.78 1.58", "O 1.50 -2.17 -0.97", "O 1.67 -2.15 1.58", "O 2.12 0.26 -0.44", "O 0.95 0.23 2.15", "Hf -2.29 1.97 0.34", "O -1.18 -1.77 -0.98", "Zr 0.09 1.99 -2.35", "O -1.19 3.22 -0.94"]}, "Bader_charges_and_volumes_in_HSE06": "F -0.83 e and 11.6 Å³; Sc +2.19 e and 8.2 Å³", "elastic_dipole_eV": {"HSE06": [0.2, 6.6, 6.0, -0.2, -1.5, -1.5], "DD-r²SCAN": [0.8, 7.3, 6.5, -0.3, -1.7, -1.4], "HSEsol": [0.4, 6.7, 6.7, -0.2, -1.8, -1.6]}, "relaxation_volume_Å3": {"HSE06": 3.0, "DD-r²SCAN": 3.3, "HSEsol": 3.2}, "relaxation_volume_with_the_Fermi_level_at_the_conduction_band_Å3": {"HSE06": 1.2, "DD-r²SCAN": 1.2, "HSEsol": 0.9}, "slopes_of_the_formation_energy": {"meV_per_%_of_biaxial_strain": {"(0 0 1)": {"HSE06": -33, "DD-r²SCAN": -42, "HSEsol": -29}}, "meV_per_%_of_strain_under_uniaxial_stress": {"[1 0 0]": {"HSE06": 27, "DD-r²SCAN": 26, "HSEsol": 30}}}}, {"charge": -2, "net_spin_μB": 0, "structure_in_HSE06": {"point_group_within_0.1_Å": "1", "in_words": "One Sc has 6 O at 2.05 to 2.24 Å and 1 F at 2.28 Å, and lies on a site of Hf, which in the perfect crystal has 7 neighbours at a mean 2.15 Å. One F has 2 Zr at 2.20 to 2.25 Å, 1 Sc at 2.28 Å and 1 O at 2.52 Å, and lies on a site of O, which in the perfect crystal has 3 neighbours at a mean 2.10 Å. The host's other largest moves are O by 0.41 Å and O by 0.31 Å.", "nearest_atoms_Å": ["Sc -0.26 -0.54 -0.97", "F 0.27 0.55 0.96", "O -1.15 1.18 -1.66", "O 0.83 -1.90 -2.19", "O -1.62 -1.48 0.36", "O 1.48 0.52 -1.65", "Zr -0.60 2.43 1.70", "O -1.84 -1.52 -2.20", "O 1.02 -1.79 0.37", "Zr 2.10 -0.54 1.68", "O 0.92 2.94 3.04", "O 0.38 5.79 0.57"]}, "Bader_charges_and_volumes_in_HSE06": "Sc +2.19 e and 8.3 Å³; F -0.83 e and 11.6 Å³", "elastic_dipole_eV": {"HSE06": [0.9, 11.1, 13.8, 0.5, 1.8, -4.6], "DD-r²SCAN": [1.4, 11.8, 14.8, 0.3, 1.9, -4.7], "r²SCAN": [1.1, 11.3, 14.0, -0.3, 1.7, -4.4], "HSEsol": [0.0, 8.7, 15.2, 3.8, 2.0, -3.2]}, "relaxation_volume_Å3": {"HSE06": 6.0, "DD-r²SCAN": 6.4, "r²SCAN": 6.4, "HSEsol": 5.6}, "relaxation_volume_with_the_Fermi_level_at_the_conduction_band_Å3": {"HSE06": 2.5, "DD-r²SCAN": 2.1, "r²SCAN": 2.2, "HSEsol": 1.1}, "slopes_of_the_formation_energy": {"meV_per_%_of_biaxial_strain": {"(0 0 1)": {"HSE06": -39, "DD-r²SCAN": -42, "r²SCAN": -40, "HSEsol": 10}}, "meV_per_%_of_strain_under_uniaxial_stress": {"[1 0 0]": {"HSE06": 45, "DD-r²SCAN": 47, "r²SCAN": 47, "HSEsol": 57}}}}], "levels": [{"transition": "(0/-1)", "above_the_valence_band_eV": {"HSE06": 5.48, "DD-r²SCAN": 5.9, "HSEsol": 5.52}, "growth_of_its_distance_from_the_valence_band_meV_per_GPa": {"HSE06": 16, "DD-r²SCAN": 19, "HSEsol": 18}, "growth_of_its_distance_from_the_conduction_band_meV_per_GPa": {"HSE06": -5, "DD-r²SCAN": -5, "HSEsol": -4}}, {"transition": "(-1/-2)", "notes": ["These charges' lowest forms are different centres, on unlike sites, along unlike axes or with their parts exchanged. So this level and its shifts hold only if the defect can move from one to the other."], "above_the_valence_band_eV": {"HSE06": 5.51, "DD-r²SCAN": 6.02, "HSEsol": 5.48}, "growth_of_its_distance_from_the_valence_band_meV_per_GPa": {"HSE06": 19, "DD-r²SCAN": 19, "HSEsol": 15}, "growth_of_its_distance_from_the_conduction_band_meV_per_GPa": {"HSE06": -8, "DD-r²SCAN": -6, "HSEsol": -1}}], "agreement_of_the_methods": "Each of the defect's volumes and slopes has 3 to 4 methods. Of the 13 that aren't close to zero, they differ on the sign of 1 (the biaxial slope for the charge -2 on (0 0 1)), and their range is a median 22% of the largest size. They agree on the order of the charges' volumes.", "series_in_HSE06": {"hydrostatic_pressure": {"volume_change_%": [-1.5, 0.0, 1.5], "pressure_GPa": [3.38, 0.0, -3.06], "band_gap_eV": [5.668, 5.627, 5.598], "charge_0": {"change_in_formation_energy_meV": [6, 0, -10], "mean_distance_from_F_to_its_1_nearest_Sc_Å": [2.135, 2.147, 2.158], "mean_distance_from_Sc_to_its_6_nearest_O_Å": [2.147, 2.16, 2.174]}, "charge_-1": {"change_in_formation_energy_meV": [63, 0, -56], "mean_distance_from_F_to_its_1_nearest_Sc_Å": [2.117, 2.128, 2.138], "mean_distance_from_Sc_to_its_6_nearest_O_Å": [2.149, 2.162, 2.176]}, "charge_-2": {"change_in_formation_energy_meV": [92, 0, -114], "mean_distance_from_Sc_to_its_6_nearest_O_Å": [2.14, 2.153, 2.166], "mean_distance_from_F_to_its_2_nearest_Zr_Å": [2.206, 2.225, 2.24]}, "(0/-1)_above_the_valence_band_eV": [5.533, 5.476, 5.43], "(-1/-2)_between_different_centres_above_the_valence_band_eV": [5.539, 5.51, 5.452]}, "biaxial_strain_on_(0 0 1)": {"strain_%": [-2.0, -1.0, 0.0, 1.0, 2.0], "stress_GPa": [-10.21, -4.89, 0.0, 4.36, 8.01], "volume_change_per_unit_strain": 1.42, "band_gap_eV": [5.648, 5.638, 5.627, 5.625, 5.643], "rise_of_the_valence_top_beyond_its_mean_slope_meV": [0, -1, 0, -4, -19], "charge_0": {"change_in_formation_energy_meV": [-32, -11, 0, 3, -2], "mean_distance_from_F_to_its_1_nearest_Sc_Å": [2.11, 2.129, 2.147, 2.163, 2.181], "mean_distance_from_Sc_to_its_6_nearest_O_Å": [2.138, 2.149, 2.16, 2.172, 2.186]}, "charge_-1": {"change_in_formation_energy_meV": [43, 28, 0, -32, -59], "mean_distance_from_F_to_its_1_nearest_Sc_Å": [2.098, 2.114, 2.128, 2.141, 2.152], "mean_distance_from_Sc_to_its_6_nearest_O_Å": [2.139, 2.15, 2.162, 2.175, 2.19]}, "charge_-2": {"change_in_formation_energy_meV": [-97, -35, 0, -43, -83], "mean_distance_from_Sc_to_its_6_nearest_O_Å": [2.124, 2.138, 2.153, 2.168, 2.183], "mean_distance_from_F_to_its_2_nearest_Zr_Å": [2.173, 2.196, 2.225, 2.249, 2.273]}, "(0/-1)_above_the_valence_band_eV": [5.55, 5.515, 5.476, 5.441, 5.419], "(-1/-2)_between_different_centres_above_the_valence_band_eV": [5.37, 5.446, 5.51, 5.499, 5.486], "notes": ["At -2% and -1%, the two levels of the charge -1 are in reverse order, so these forms give it no stable range there, though another of its centres might."]}, "uniaxial_stress_along_[1 0 0]": {"strain_%": [-1.0, 0.0, 1.0], "stress_GPa": [-3.24, 0.0, 2.98], "volume_change_per_unit_strain": 0.55, "band_gap_eV": [5.607, 5.627, 5.648], "charge_0": {"change_in_formation_energy_meV": [-4, 0, 1], "mean_distance_from_F_to_its_1_nearest_Sc_Å": [2.149, 2.147, 2.144], "mean_distance_from_Sc_to_its_6_nearest_O_Å": [2.154, 2.16, 2.167]}, "charge_-1": {"change_in_formation_energy_meV": [-29, 0, 26], "mean_distance_from_F_to_its_1_nearest_Sc_Å": [2.131, 2.128, 2.125], "mean_distance_from_Sc_to_its_6_nearest_O_Å": [2.156, 2.162, 2.169]}, "charge_-2": {"change_in_formation_energy_meV": [-50, 0, 42], "mean_distance_from_Sc_to_its_6_nearest_O_Å": [2.148, 2.153, 2.159], "mean_distance_from_F_to_its_2_nearest_Zr_Å": [2.22, 2.225, 2.231]}, "(0/-1)_above_the_valence_band_eV": [5.451, 5.476, 5.501], "(-1/-2)_between_different_centres_above_the_valence_band_eV": [5.488, 5.51, 5.525]}}, "run_times": ["HSE06 relaxation and search for lower states of the perfect supercell, in the DFT code (144 atoms): 38 s on one H100.", "HSE06 relaxation and search for lower states, in the DFT code, 4 runs (144 atoms): 41 to 62 s each on one H100.", "HSE06 relaxations and searches for lower states under strain of the perfect supercell, in the DFT code, 2 runs (144 atoms): 71 to 140 s each on one H200.", "HSE06 relaxations and searches for lower states under strain of the perfect supercell, in the DFT code (144 atoms): 72 s on one H100.", "HSE06 relaxations and searches for lower states under strain, in the DFT code, 3 runs (144 atoms): 283 to 447 s each on one H100.", "DD-r²SCAN relaxation and search for lower states of the perfect supercell, in the DFT code (144 atoms): 51 s on one H100.", "DD-r²SCAN relaxation and search for lower states, in the DFT code, 3 runs (144 atoms): 49 to 114 s each on one H100.", "r²SCAN relaxation and search for lower states of the perfect supercell, in the DFT code (144 atoms): 185 s on 8 vCPUs (AMD EPYC).", "r²SCAN relaxation and search for lower states, in the DFT code, 3 runs (144 atoms): 356 to 779 s each on 8 vCPUs (AMD EPYC 9755).", "HSEsol relaxation and search for lower states of the perfect supercell, in the DFT code (144 atoms): 56 s on one H200.", "HSEsol relaxation and search for lower states, in the DFT code, 3 runs (144 atoms): 51 to 75 s each on one H100."]}